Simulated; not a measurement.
{"formula": "Cs6TaP4", "space_group": "P6_3mc", "property": "magnetic ground state among collinear orders", "method": {"name": "r²SCAN+rVV10", "program": "dft", "known_error": "On metals with no moment on V to Ni or in an f shell in our tests, it told rightly whether a magnet has a net moment or is an antiferromagnet in 4 of 7, gave moments to 7 of 18 that have no magnetic order, and made weak magnets' moments several times too large. Its competing phases and elements may have used any of our builds. Put on one zero, their energies agreed within 0.13 meV per atom in nine of ten, but about one magnetic run in fifty ended in another state."}, "notes": ["The moments are spins alone, and a site's is that within a sphere whose radius is about 0.4 of its atom's shortest bond.", "A label such as P1 counts that element's sites, in the structure's order.", "The values with spin–orbit coupling rest on a further run, with no atom moved and the spins started along c. All the others leave it out."], "caution": "Some of these results are doubtful; see the notes after them.", "structure": {"cell": {"a": 10.761, "c": 8.724}, "sites": [["Cs", "6c", 0.1441, 0.8559, 0], ["Cs", "6c", 0.4631, 0.5369, 0.3098], ["Ta", "2b", "1/3", "2/3", 0.7098], ["P", "2b", "1/3", "2/3", 0.9822], ["P", "6c", 0.211, 0.789, 0.6237]], "relaxed_in": "r²SCAN+rVV10", "starting_structure": "a guess, made by putting other elements into another crystal's structure, and relaxing or resizing it with learned potentials"}, "values": {"magnetic_order": "ferromagnetic", "kind_of_order_is_decided_in_this_method": false, "net_moment_μB_per_formula_unit": 0.91, "magnetisation_T": 0.024, "site_moments_μB": {"Ta": -0.06, "P1": 0.08, "P2": 0.12}, "spin_polarisation_at_fermi_level_percent": -78, "with_spin_orbit": {"net_spin_moment_μB_per_formula_unit": 0.91}, "without_it_on_the_same_k_points": {"net_spin_moment_μB_per_formula_unit": 0.91}, "list_of_orders": [{"order": "parallel spins", "energy_meV_per_magnetic_atom": 0}, {"order": "no moments", "energy_meV_per_magnetic_atom": 12.9}]}, "ground_state": {"method": "r²SCAN+rVV10", "program": "dft", "energy_above_hull_meV_per_atom": 24}, "notes_on_the_results": {"notes": ["By their coarse meshes of k-points, the list's energies can be several meV off.", "The polarisation is averaged over about 0.1 eV, and is negative since it favours the minority spin.", "The magnetic order is undecided, since a rougher run with opposed spins, which are slight within the atomic spheres, ended near or below parallel spins and wasn't followed up. The values are for the lowest of the other states. DFT often gives a metal weak moments that the real one lacks, so this one's may not be real.", "No state is clearly lower than this one, of those found from nine collinear starts. The list's distances and energies, per Ta, are from rougher runs with fewer k-points, on the structure relaxed from parallel spins. With the two compared states relaxed and with the full k-points, the best other state lies 12.9 meV per Ta higher. Most of the moment lies outside the spheres of the atoms that count as magnetic, so these energies aren't couplings between those atoms' spins. One rougher run, whose opposed spins are slight within the atomic spheres, ended 1.4 meV per Ta above parallel spins, and isn't counted among the other states. So parallel spins may lead by less or not at all.", "The ground state's Fermi level lies about 0.4 eV below a gap of about 0.8 eV, with 2 holes between them for every 22 atoms. The majority spin has a gap of 1.12 eV, with the Fermi level within 0.05 eV of its lower edge."]}}